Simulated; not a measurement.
{"series": "Reactions of V(N(CH3)2)4 in the gas: abstraction at C–H", "what_changes": "the other molecule", "about": "These values are gathered from the members' own records, and the series may have further members that aren't given here. A pair of members is compared in the methods that have both. The methods disagree on it if two put it in opposite orders, each by more than any stated margin, and it's otherwise too close to tell if one is within that margin. Signs are counted likewise. A percentage is null where the mean size is within the margin. Agreement between methods doesn't show that they're right.", "quantities": [{"quantity": "the reaction's enthalpy at 298 K, in kJ/mol", "methods_and_checks": ["Single points in def2-TZVPD in PySCF, on ωB97X-D3(BJ) structures (or in a few cases ωB97X-V's) that the learned potential OrbMol-v2 proposed, with harmonic thermal terms. Each is one reaction of free molecules in the gas, which was listed by rule, and the pair may react faster in another way. Against measurements on small molecules, ωB97M-V missed three of our five marks. Its reaction enthalpies are off by 7 kJ/mol on average (8%) in 27 cases with no transition metal, which passed, and by 20 (24%) in 14 with one, which missed. Its 16 rates of abstraction are off threefold on average, which passed. Its 12 other rates are off twentyfold, and their changes between like cases by 106%, which missed. The worst are its only two of transition metals: Ti(NMe2)4 with NH3 is ten million times too slow, for no known reason, and Fe(CO)4 with H2, which changes spin, 20,000 times too fast. Its 20 activation energies are off by 7 kJ/mol (42%), which missed. In that order CCSD(T), which lacks that Ti case, is off by 6%, 16%, elevenfold, eightfold and 21%. Four more cases have no calculated rate. Nearly all the rates are of silanes and germanes, and none is of Mo, W, Ru, Rh or Ir, nor of an exchange between centres, a silylation, an addition to an oxo or a transfer of O."], "members": [{"member": "V(N(CH3)2)4 + CH3 → V(CH3NCH2)(N(CH3)2)3 + CH4 (V(CH3NCH2)(N(CH3)2)3 as a triplet)", "note": "Its own record has doubts.", "ωB97M-V": -116.7, "PW6B95-D3(BJ)": -107.4, "PBE0-D3(BJ)": -87.7, "r²SCAN-D4": -58.1}, {"member": "V(N(CH3)2)4 + H → V(CH3NCH2)(N(CH3)2)3 + H2 (V(CH3NCH2)(N(CH3)2)3 as a triplet)", "note": "Its own record has doubts.", "ωB97M-V": -109.1, "PW6B95-D3(BJ)": -99.2, "PBE0-D3(BJ)": -76.6, "r²SCAN-D4": -67.0}, {"member": "V(N(CH3)2)4 + OH → V(CH3NCH2)(N(CH3)2)3 + H2O (V(CH3NCH2)(N(CH3)2)3 as a triplet)", "note": "Its own record has doubts.", "ωB97M-V": -167.6, "PW6B95-D3(BJ)": -154.6, "PBE0-D3(BJ)": -139.4, "r²SCAN-D4": -116.6}], "agreement": {"margin": 4.0, "all methods": {"on_each_member's_sign": {"agree": 3, "disagree": 0}, "on_each_pair's_order": {"agree": 2, "disagree": 1}}, "PW6B95-D3(BJ) against ωB97M-V": {"on_each_member's_sign": {"agree": 3, "disagree": 0}, "on_each_pair's_order": {"agree": 3, "disagree": 0}, "mean_difference": 10.7, "mean_absolute_difference_as_percent_of_the_mean_size": 8.2, "mean_absolute_difference_in_changes_between_members_as_percent_of_their_mean_size": 6.3}, "PBE0-D3(BJ) against ωB97M-V": {"on_each_member's_sign": {"agree": 3, "disagree": 0}, "on_each_pair's_order": {"agree": 3, "disagree": 0}, "mean_difference": 29.9, "mean_absolute_difference_as_percent_of_the_mean_size": 22.8, "mean_absolute_difference_in_changes_between_members_as_percent_of_their_mean_size": 7.4}, "r²SCAN-D4 against ωB97M-V": {"on_each_member's_sign": {"agree": 3, "disagree": 0}, "on_each_pair's_order": {"agree": 2, "disagree": 1}, "mean_difference": 50.6, "mean_absolute_difference_as_percent_of_the_mean_size": 38.6, "mean_absolute_difference_in_changes_between_members_as_percent_of_their_mean_size": 28.2}}}, {"quantity": "the enthalpy of the fastest path's highest saddle over the free reactants at 298 K, in kJ/mol", "methods_and_checks": ["Single points in def2-TZVPD in PySCF, on ωB97X-D3(BJ) structures (or in a few cases ωB97X-V's) that the learned potential OrbMol-v2 proposed, with harmonic thermal terms. Each is one reaction of free molecules in the gas, which was listed by rule, and the pair may react faster in another way. Against measurements on small molecules, ωB97M-V missed three of our five marks. Its reaction enthalpies are off by 7 kJ/mol on average (8%) in 27 cases with no transition metal, which passed, and by 20 (24%) in 14 with one, which missed. Its 16 rates of abstraction are off threefold on average, which passed. Its 12 other rates are off twentyfold, and their changes between like cases by 106%, which missed. The worst are its only two of transition metals: Ti(NMe2)4 with NH3 is ten million times too slow, for no known reason, and Fe(CO)4 with H2, which changes spin, 20,000 times too fast. Its 20 activation energies are off by 7 kJ/mol (42%), which missed. In that order CCSD(T), which lacks that Ti case, is off by 6%, 16%, elevenfold, eightfold and 21%. Four more cases have no calculated rate. Nearly all the rates are of silanes and germanes, and none is of Mo, W, Ru, Rh or Ir, nor of an exchange between centres, a silylation, an addition to an oxo or a transfer of O."], "members": [{"member": "V(N(CH3)2)4 + CH3 → V(CH3NCH2)(N(CH3)2)3 + CH4 (V(CH3NCH2)(N(CH3)2)3 as a triplet)", "note": "Its own record has doubts.", "ωB97M-V": 29.4, "PW6B95-D3(BJ)": 15.8, "PBE0-D3(BJ)": 11.8, "r²SCAN-D4": 10.0}, {"member": "V(N(CH3)2)4 + H → V(CH3NCH2)(N(CH3)2)3 + H2 (V(CH3NCH2)(N(CH3)2)3 as a triplet)", "note": "Its own record has doubts.", "ωB97M-V": 8.8, "PW6B95-D3(BJ)": -2.9, "PBE0-D3(BJ)": -6.8, "r²SCAN-D4": -24.2}], "agreement": {"margin": 4.0, "all methods": {"on_each_member's_sign": {"agree": 1, "disagree": 1}, "on_each_pair's_order": {"agree": 1, "disagree": 0}}, "PW6B95-D3(BJ) against ωB97M-V": {"on_each_member's_sign": {"agree": 1, "disagree": 0, "too_close_to_tell": 1}, "on_each_pair's_order": {"agree": 1, "disagree": 0}, "mean_difference": -12.6, "mean_absolute_difference_as_percent_of_the_mean_size": 66.2, "mean_absolute_difference_in_changes_between_members_as_percent_of_their_mean_size": 9.2}, "PBE0-D3(BJ) against ωB97M-V": {"on_each_member's_sign": {"agree": 1, "disagree": 1}, "on_each_pair's_order": {"agree": 1, "disagree": 0}, "mean_difference": -16.6, "mean_absolute_difference_as_percent_of_the_mean_size": 86.9, "mean_absolute_difference_in_changes_between_members_as_percent_of_their_mean_size": 9.7}, "r²SCAN-D4 against ωB97M-V": {"on_each_member's_sign": {"agree": 1, "disagree": 1}, "on_each_pair's_order": {"agree": 1, "disagree": 0}, "mean_difference": -26.2, "mean_absolute_difference_as_percent_of_the_mean_size": 137.2, "mean_absolute_difference_in_changes_between_members_as_percent_of_their_mean_size": 66.0}}}]}